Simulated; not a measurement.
{"material": "amorphous Si₄₁Al₃₃Y₂₆ oxide", "family": "silicate, aluminate and oxynitride glasses", "design": {"Al": 33, "Mg": 0, "Sr": 0, "La": 0, "Y": 26, "Sc": 0, "Ta": 0, "Ti": 0, "nitrogen": 0}, "nominal_atomic_percent": {"Si": 15.16, "Al": 12.2, "Y": 9.61, "O": 63.03}, "method": "One small cell of this glass, which a learned potential quenched from the melt. r²SCAN in the DFT code relaxed the atoms without spin, in a cell whose volume the potential had set, and HSE06 was run on the result. A gap lies between a cell's highest filled and lowest empty levels at Γ, so tail and defect states count. The formation energy is from the elements' crystals and O₂ and N₂ molecules, with no correction. The quench is many orders of magnitude faster than any real melt's, and the glass has no hydrogen or pores, so a deposited film may be denser or lighter. This composition may crystallise or unmix when it is really melted.", "check_against_measurements": "None of these values has been checked against measurements.", "atoms_in_the_cell": {"Al": 10, "O": 51, "Si": 12, "Y": 8}, "shows_crystalline_order": false, "formation_energy_ev_per_atom": -3.217, "r2scan_gap_ev": 4.282, "hse06_gap_ev": 5.344, "relaxation": {"converged": true, "steps": 7, "energy_change_ev": -0.081, "largest_force_left_ev_per_angstrom": 0.026}, "structure_from_the_learned_potential": {"cubic_cell_side_angstrom": 10.247, "positions_angstrom": {"Al": [[2.173, 8.404, 8.434], [4.979, 8.708, 8.35], [3.496, 0.256, 3.956], [7.068, 10.069, 0.081], [1.316, 0.992, 9.073], [7.635, 7.92, 6.232], [10.14, 8.097, 4.26], [9.322, 8.768, 8.664], [0.276, 1.16, 4.172], [7.14, 0.498, 7.319]], "O": [[4.763, 9.37, 4.507], [3.336, 6.579, 2.682], [8.408, 7.548, 7.774], [0.62, 2.132, 5.577], [6.765, 1.544, 3.375], [9.144, 7.768, 2.738], [8.366, 9.756, 1.313], [5.854, 10.18, 1.652], [5.035, 3.212, 8.887], [6.125, 8.62, 9.724], [1.449, 7.387, 4.402], [6.537, 7.565, 4.564], [3.91, 6.952, 5.252], [3.241, 9.162, 7.223], [7.946, 4.424, 5.29], [1.449, 6.893, 8.15], [7.447, 2.067, 6.648], [6.027, 4.538, 2.996], [2.72, 1.389, 8.055], [9.617, 4.851, 2.841], [9.631, 2.165, 3.095], [4.77, 3.717, 6.338], [8.107, 10.049, 8.681], [8.953, 7.289, 5.223], [6.851, 4.176, 0.349], [3.324, 9.503, 2.191], [6.898, 6.537, 1.441], [1.542, 3.442, 2.136], [0.167, 2.278, 8.71], [2.679, 4.833, 4.419], [3.589, 8.26, 9.49], [0.978, 4.544, 6.93], [4.242, 1.719, 3.279], [9.312, 7.785, 10.185], [9.737, 9.83, 4.274], [1.84, 0.859, 0.49], [9.573, 3.281, 0.753], [5.945, 5.551, 8.108], [1.162, 4.632, 9.557], [7.502, 9.681, 5.943], [5.26, 0.265, 7.689], [5.704, 7.996, 6.842], [3.263, 4.905, 7.954], [8.925, 4.433, 8.671], [0.752, 9.528, 8.624], [3.444, 1.073, 5.627], [4.614, 5.421, 0.858], [1.77, 0.61, 3.336], [6.841, 1.515, 9.87], [0.755, 9.039, 1.573], [5.119, 2.541, 1.196]], "Si": [[3.687, 0.491, 7.118], [5.116, 7.997, 5.286], [1.894, 10.179, 1.788], [5.519, 1.392, 2.317], [9.47, 8.56, 1.355], [10.076, 3.661, 9.541], [2.752, 6.473, 4.192], [4.841, 4.442, 7.82], [6.014, 2.836, 10.084], [1.692, 5.319, 8.165], [10.18, 3.466, 2.277], [6.081, 5.137, 1.469]], "Y": [[6.373, 3.095, 4.971], [8.012, 5.896, 3.676], [7.632, 6.154, 9.314], [9.287, 3.362, 6.631], [7.542, 9.727, 3.675], [4.538, 7.876, 1.193], [2.499, 3.261, 5.978], [3.415, 4.219, 2.344]]}}, "structure_relaxed_by_dft": {"cubic_cell_side_angstrom": 10.247, "positions_angstrom": {"Al": [[2.175, 8.393, 8.429], [4.976, 8.723, 8.345], [3.497, 0.254, 3.955], [7.093, 10.081, 0.071], [1.323, 1.0, 9.071], [7.636, 7.93, 6.207], [10.168, 8.087, 4.262], [9.326, 8.759, 8.655], [0.304, 1.156, 4.171], [7.15, 0.52, 7.3]], "O": [[4.7, 9.337, 4.53], [3.357, 6.576, 2.701], [8.402, 7.549, 7.763], [0.614, 2.178, 5.545], [6.766, 1.571, 3.388], [9.188, 7.757, 2.731], [8.385, 9.742, 1.311], [5.89, 10.184, 1.666], [5.05, 3.218, 8.905], [6.116, 8.648, 9.725], [1.49, 7.413, 4.426], [6.537, 7.584, 4.577], [3.932, 6.902, 5.288], [3.259, 9.153, 7.225], [7.897, 4.468, 5.306], [1.427, 6.887, 8.172], [7.453, 2.08, 6.601], [6.005, 4.565, 2.997], [2.721, 1.383, 8.041], [9.525, 4.756, 2.841], [9.621, 2.068, 3.052], [4.755, 3.744, 6.381], [8.12, 10.054, 8.663], [8.967, 7.29, 5.216], [6.857, 4.185, 0.363], [3.34, 9.501, 2.16], [6.876, 6.54, 1.424], [1.499, 3.424, 2.166], [0.165, 2.264, 8.687], [2.663, 4.831, 4.411], [3.59, 8.244, 9.484], [0.971, 4.553, 6.949], [4.248, 1.708, 3.277], [9.32, 7.781, 10.173], [9.781, 9.821, 4.31], [1.856, 0.872, 0.487], [9.552, 3.235, 0.734], [5.925, 5.573, 8.146], [1.129, 4.617, 9.574], [7.521, 9.694, 5.934], [5.263, 0.274, 7.658], [5.717, 8.004, 6.851], [3.252, 4.917, 8.004], [8.918, 4.408, 8.662], [0.762, 9.527, 8.616], [3.423, 1.082, 5.622], [4.601, 5.426, 0.844], [1.787, 0.599, 3.328], [6.865, 1.53, 9.855], [0.773, 9.043, 1.554], [5.133, 2.536, 1.208]], "Si": [[3.685, 0.488, 7.103], [5.113, 7.982, 5.302], [1.915, 10.175, 1.777], [5.531, 1.39, 2.326], [9.491, 8.551, 1.345], [10.058, 3.624, 9.533], [2.775, 6.469, 4.209], [4.826, 4.455, 7.859], [6.03, 2.84, 10.106], [1.675, 5.311, 8.197], [10.132, 3.396, 2.26], [6.058, 5.141, 1.471]], "Y": [[6.332, 3.14, 4.979], [8.008, 5.915, 3.657], [7.645, 6.144, 9.312], [9.265, 3.404, 6.607], [7.612, 9.798, 3.668], [4.557, 7.864, 1.186], [2.481, 3.29, 6.0], [3.371, 4.23, 2.32]]}}, "run_times": ["a learned potential's quench at 7 K/ps in LAMMPS, 4 melts to a run, 4 runs (403 atoms): 3,489 to 4,360 s each on 4 vCPUs (AMD EPYC).", "a learned potential's quench of 6 small cells in LAMMPS (81 atoms): 202 s on 4 vCPUs (AMD EPYC).", "r²SCAN relaxation, 6 runs (79 to 81 atoms): 24 to 53 s each on 16 vCPUs (Intel Xeon).", "r²SCAN single point, 6 runs (79 to 81 atoms): 8 to 12 s each on 16 vCPUs (Intel Xeon).", "HSE06 single point, 6 runs (79 to 81 atoms): 19 to 32 s each on 16 vCPUs (Intel Xeon)."]}